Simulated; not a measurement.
{"material": "P6/mmm LaZn₅(10-10) on P-4m2 AlInP₂(112) [zincblende (110)]", "family": "metals on semiconductors and insulators", "design": {"substrate": "AlInP2", "film": "LaZn5", "fit": 1}, "method": "One abrupt interface between two stoichiometric slabs in vacuum, at 0 K, with the film strained to the substrate. Indices are on the axes of each space group's standard setting. Each crystal was relaxed beforehand in r²SCAN+rVV10 in VASP. The learned potential PET-MAD ranked its faces and endings, and with D3 chose the arrangement, and but for magnetic metals and some other magnets set the film's thinning and inner displacements and each slab's far face, which DFT holds as they are. r²SCAN+rVV10 in our DFT code (PAW, 480 eV, dipole correction) relaxed up to 6 Å on each side of the interface, and the same atoms of each slab alone, for up to three pairs of endings. The values are those of the pair with the highest work of separation less the cost of its two cuts, which is the potential's less what the bare slabs gain in DFT. Band edges are those of the unstrained bulk crystals in HSE06, plus any spin–orbit shift from r²SCAN in VASP, lined up by the atoms' potentials in each slab's middle, and followed to the interface along any field there.", "check_against_measurements": {"summary": "The barriers were compared with published measurements on 249 pairs, whatever face was measured and with a pair's two barriers related by its measured gap, and were 0.45 eV off for electrons and 0.53 for holes (root mean square), with the largest misses on wide gaps. Their differences between two substrates under one metal beat predicting none, though for electrons only narrowly without the gaps of over 5 eV, but those between two metals on one substrate didn't: they were 0.44 eV off against 0.38, though 70% of those measured at 0.2 eV or more had the right sign. The works were compared with those of 62 pairs, mostly from liquid drops on ceramics or glass and then raised by 28% (the median by which the solid metals' calculated surface energies exceed their liquids' measured surface tensions), and were 0.76 J/m² too high on average, most of all on nitrides, SiC and diamond, and their differences were worse than predicting none (1.04 against 0.54 J/m²). The dipole is unchecked. Where two metals' barriers were calculated to differ by 0.65 eV or more, the measured difference was typically a third of that, so a ranking of metals is the calculation's, and may not hold in real contacts. The 25 electron barriers that were calculated at 0.6 eV or less, with 1.5 eV or more for holes, were 0.5 eV too low on average. About a fifth of the library was added after this comparison: most of its magnets, ordered alloys and semimetals, every crystal of over 24 atoms, and those with Pr, Nd or a noble gas. Eleven electron barriers with those metals, seven of them Cr's, were then 0.77 eV off, or 0.43 without Cr on BN, which was 2.2 eV too low. Three more were stopped unfinished.", "properties": {"electron barrier": {"bar": "missed, with an error in a change of substrate of 0.63 eV, against a bar of 0.40 and 1.31 for predicting no change", "least_change_taken_as_resolved": "0.65 eV"}, "hole barrier": {"bar": "missed, with an error in a change of substrate of 0.80 eV, against a bar of 0.40 and 1.71 for predicting no change", "least_change_taken_as_resolved": "0.8 eV"}}, "failed": {"a barrier's change between two metals on one substrate": "an error of 0.44 eV, against a bar of 0.40 and 0.38 for predicting no change", "work of separation": "an error in a change of 1.04 J/m², against a bar of 0.45 and 0.54 for predicting no change"}}, "known_limit": "Against measurements of liquid metals on crystals with a gap, this method's works of separation did worse than predicting no change. They are those of ideal, clean faces, and can be many times the measured ones, above all on diamond, SiC and nitrides.", "warnings": ["AlInP₂ is a small ordered cell, which stands for a crystal whose mixed atoms are usually disordered. Its gap and band edges may differ from a random one's by a few tenths of an eV.", "Nothing tests how far the two crystals would react in time, or whether this interface could be grown. Other faces, endings or oxygen contents can give very different values."], "substrate": {"formula": "AlInP2", "space_group": "P-4m2", "lattice_lengths_A": [4.0, 4.0, 5.688], "face": "(112)", "cells_in_the_ending": 1, "outer_planes_before_relaxing": "AlInP₂, AlInP₂ at 2.1 Å", "on_the_relaxed_bare_face": "each element's outermost atom lies at a depth of 0.0 Å for P, 0.7 Å for In and 0.7 Å for Al", "hse06_gap_eV": 2.19, "r2scan_rvv10_gap_without_spin_orbit_coupling_eV": 1.84, "spin_orbit_coupling_included": true, "bare_ionisation_energy_eV": 5.84, "bare_electron_affinity_eV": 3.65}, "film": {"formula": "LaZn5", "space_group": "P6/mmm", "lattice_lengths_A": [5.41, 5.41, 4.183], "face": "(10-10)", "cells_in_the_ending": 1, "outer_planes_before_relaxing": "Zn, LaZn at 1.6 Å", "on_the_relaxed_bare_face": "each element's outermost atom lies at a depth of 0.0 Å for Zn and 1.5 Å for La", "note": "The lattice lengths are the unstrained crystal's, and the bare levels the strained film's.", "bare_work_function_eV": 4.02}, "fit": "2 cells of LaZn₅(10-10) on 1 of AlInP₂(112), with [1-210] along [1-10], in 45.4 Å² and 72 atoms; the film is strained by +4.6% and −4.1% in the plane and +0.4% along its normal", "values": {"electron_barrier_eV": 0.96, "hole_barrier_eV": 1.23, "work_of_separation_J_per_m2": 2.04, "shortest_distance_across_A": 2.4, "interface_dipole_eV": -0.59}, "standard_errors": {"work_of_separation_J_per_m2": 0.05, "electron_barrier_eV": 0.09, "hole_barrier_eV": 0.09, "interface_dipole_eV": 0.32, "shortest_distance_across_A": 0.1}, "definitions": {"electron_barrier_eV": "The substrate's conduction edge less the Fermi level.", "hole_barrier_eV": "The Fermi level less the substrate's valence edge.", "work_of_separation_J_per_m2": "The energy to part the interface into two relaxed slabs, with the film still strained.", "shortest_distance_across_A": "The shortest distance between an atom of the substrate and one of the film.", "interface_dipole_eV": "How far joining raises the film's levels against the substrate's, from where a common vacuum level puts them.", "standard_errors": "Rough allowances for tied endings, a field in a slab, charge in r²SCAN's bands or a semimetal's gap on the k-mesh. They aren't statistical, and leave out the method's own error."}, "search": ["the learned potential PET-MAD, with D3's dispersion, relaxed 30 placings of 3 pairs of endings, and has a work of separation of 2.15 J/m² for this one", "AlInP₂ ends, before relaxing and in one cell of its face, in AlInP₂, AlInP₂ at 2.1 Å", "LaZn₅ ends, before relaxing and in one cell of its face, in Zn, LaZn at 1.6 Å", "AlInP₂'s indices are on its ordered cell's axes, and its (112) is the (110) face of its parent zincblende"], "other_endings": ["in the same DFT with LaZn₅ ending in LaZn, Zn at 1.6 Å, Zn₂ at 2.3 Å, which ranks 0.01 J/m² behind: electron barrier 0.78 eV, hole barrier 1.41 eV, dipole −1.23 eV and work of separation 1.95 J/m², with a bare work function of 3.20 eV for LaZn₅ and Zn–P nearest across (its joined cell's furthest atom, of In, moved 0.26 Å)", "in the same DFT with LaZn₅ ending in Zn, Zn₂ at 0.8 Å, Zn at 1.6 Å, which ranks 0.38 J/m² behind: electron barrier 1.45 eV, hole barrier 0.73 eV, dipole −0.82 eV and work of separation 1.59 J/m², with a bare work function of 4.29 eV for LaZn₅ and Zn–P nearest across (its joined cell's furthest atom, of Zn, moved 0.27 Å)", "another pair of endings ties with the first, in this ranking or in the potential's alone, so its values could have come first"], "bonding": "shortest distance across 2.40 Å (Zn–P, the film's atom first); contacts within 1.17 times their covalent radii and 0.7 Å of both atoms' shortest: Zn–P 4.4 per nm² at 2.40–2.43 Å, La–P 4.4 per nm² at 2.86–2.91 Å, Zn–In 6.6 per nm² at 2.94–3.05 Å, La–Al 4.4 per nm² at 3.38–3.49 Å, La–In 4.4 per nm² at 3.40–3.43 Å", "structure": {"cell_A": [[5.656, 0.0, 0.0], [0.0, 8.022, 0.0], [0.0, 0.0, 44.8]], "symbols": "P In Al P P In Al P P In Al P P In Al P P In Al P P In Al P P In Al P P In Al P P In Al P Zn Zn Zn La Zn Zn Zn Zn Zn La Zn Zn Zn Zn Zn La Zn Zn Zn Zn Zn La Zn Zn Zn Zn Zn La Zn Zn Zn Zn Zn La Zn Zn", "substrate_atoms": 36, "positions_from_the_learned_potential_A": [[4.18, 5.84, 7.17], [5.26, 7.99, 7.84], [5.23, 3.91, 7.89], [3.98, 2.04, 7.33], [1.39, 3.85, 9.37], [2.83, 5.94, 9.34], [2.82, 1.95, 9.39], [1.42, 0.02, 9.56], [4.22, 1.86, 11.34], [5.63, 3.96, 11.48], [5.64, 7.96, 11.48], [4.2, 6.05, 11.51], [1.41, 7.88, 13.37], [2.83, 1.95, 13.46], [2.83, 5.96, 13.46], [1.41, 4.05, 13.55], [4.24, 5.88, 15.37], [5.66, 7.98, 15.46], [-0.0, 3.97, 15.46], [4.24, 2.05, 15.55], [1.41, 3.89, 17.38], [2.83, 5.98, 17.47], [2.83, 1.97, 17.47], [1.41, 0.06, 17.56], [4.25, 1.89, 19.37], [0.02, 3.98, 19.48], [5.65, 7.99, 19.46], [4.26, 6.07, 19.56], [1.4, 7.89, 21.37], [2.83, 1.96, 21.44], [2.84, 6.0, 21.46], [1.43, 4.08, 21.58], [4.11, 5.93, 23.46], [0.28, 7.94, 23.64], [0.1, 4.07, 23.58], [4.31, 2.07, 23.52], [0.63, 7.97, 37.63], [3.69, 7.97, 37.63], [2.16, 5.97, 37.21], [4.99, 5.97, 35.61], [2.16, 7.98, 35.5], [2.16, 5.97, 34.01], [3.59, 7.98, 33.23], [0.74, 7.98, 33.22], [5.0, 5.97, 32.46], [2.17, 5.97, 30.91], [5.0, 7.98, 30.91], [5.01, 5.98, 29.39], [0.74, 7.98, 28.56], [3.6, 7.96, 28.6], [2.18, 5.98, 27.78], [5.0, 5.97, 26.22], [2.07, 7.97, 26.23], [2.1, 5.86, 24.76], [0.63, 3.96, 37.63], [3.69, 3.96, 37.63], [2.16, 1.96, 37.21], [4.99, 1.96, 35.61], [2.16, 3.97, 35.5], [2.16, 1.96, 34.01], [3.59, 3.97, 33.23], [0.74, 3.97, 33.22], [5.0, 1.96, 32.46], [2.17, 1.96, 30.91], [5.0, 3.97, 30.91], [4.98, 1.96, 29.4], [0.73, 3.96, 28.59], [3.59, 3.98, 28.6], [2.23, 1.95, 27.81], [5.08, 1.97, 26.26], [2.0, 3.95, 26.32], [2.24, 2.03, 24.78]], "relaxed_positions_A": [[4.18, 5.84, 7.17], [5.26, 7.99, 7.84], [5.23, 3.91, 7.89], [3.98, 2.04, 7.33], [1.39, 3.85, 9.37], [2.83, 5.94, 9.34], [2.82, 1.95, 9.39], [1.42, 0.02, 9.56], [4.22, 1.86, 11.34], [5.63, 3.96, 11.48], [5.64, 7.96, 11.48], [4.2, 6.05, 11.51], [1.41, 7.88, 13.37], [2.83, 1.95, 13.46], [2.83, 5.96, 13.46], [1.41, 4.05, 13.55], [4.24, 5.88, 15.37], [5.66, 7.98, 15.46], [0.0, 3.97, 15.46], [4.24, 2.05, 15.55], [1.41, 3.89, 17.38], [2.83, 5.98, 17.47], [2.83, 1.97, 17.47], [1.41, 0.06, 17.56], [4.26, 1.89, 19.37], [0.02, 3.98, 19.49], [5.66, 7.99, 19.48], [4.26, 6.07, 19.55], [1.42, 7.89, 21.4], [2.85, 1.97, 21.45], [2.87, 6.0, 21.47], [1.46, 4.09, 21.58], [4.17, 5.92, 23.47], [0.32, 7.96, 23.69], [0.17, 4.05, 23.6], [4.33, 2.08, 23.53], [0.5, 7.97, 37.64], [3.56, 7.97, 37.63], [2.03, 5.97, 37.22], [4.86, 5.97, 35.61], [2.03, 7.98, 35.5], [2.03, 5.97, 34.01], [3.46, 7.98, 33.23], [0.61, 7.98, 33.23], [4.87, 5.97, 32.46], [2.04, 5.97, 30.91], [4.87, 7.98, 30.91], [4.88, 5.97, 29.42], [0.65, 7.98, 28.53], [3.54, 7.97, 28.54], [2.16, 5.97, 27.77], [5.0, 5.96, 26.26], [1.97, 7.97, 26.25], [2.13, 5.89, 24.73], [0.5, 3.96, 37.64], [3.56, 3.96, 37.63], [2.03, 1.96, 37.22], [4.86, 1.96, 35.61], [2.03, 3.96, 35.5], [2.03, 1.96, 34.01], [3.46, 3.97, 33.23], [0.61, 3.97, 33.23], [4.87, 1.96, 32.46], [2.04, 1.96, 30.91], [4.87, 3.97, 30.91], [4.87, 1.96, 29.42], [0.65, 3.96, 28.56], [3.53, 3.97, 28.55], [2.19, 1.95, 27.79], [5.06, 1.97, 26.29], [1.89, 3.96, 26.29], [2.23, 2.03, 24.75]], "largest_force_eV_per_A": 0.026}, "run_times": ["structure search with the learned potential PET-MAD and D3 (72 atoms): 162 s on 16 vCPUs (AMD EPYC).", "r²SCAN+rVV10 potentials and edges of a bulk crystal in our DFT code (4 atoms): 5 s on 16 vCPUs (AMD EPYC).", "HSE06 band edges of a bulk crystal in our DFT code (4 atoms): 7 s on 16 vCPUs (AMD EPYC).", "r²SCAN+rVV10 relaxation of a slab in our DFT code, 7 runs (36 to 72 atoms): 24 to 137 s each on 16 vCPUs (AMD EPYC, Intel Xeon).", "r²SCAN+rVV10 single point of a slab in our DFT code, 7 runs (36 to 72 atoms): 17 to 89 s each on 16 vCPUs (AMD EPYC, Intel Xeon)."]}